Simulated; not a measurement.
{"series": "Ordered monolayers: O–H* + R–SiMe₂(NMe₂) → O–SiMe₂R* + HNMe₂; hydroxylated rutile SnO₂(110), with 4.7 terminal OH and 4.7 bridging OH per nm²; 3.11 molecules per nm²", "what_changes": "the tail", "about": "These values are gathered from the members' own records, and the series may have further members that aren't given here. A pair of members is compared in the methods that have both. The methods disagree on it if two put it in opposite orders, each by more than any stated margin, and it's otherwise too close to tell if one is within that margin. Signs are counted likewise. A percentage is null where the mean size is within the margin. Agreement between methods doesn't show that they're right.", "quantities": [{"quantity": "the energy of the equation, per molecule, in eV", "methods_and_checks": ["Plane-wave PAW DFT in VASP 6.6.1, at 0 K with no vibrations. rev-vdW-DF2 relaxed the structures, and r²SCAN+rVV10, optB88-vdW and BEEF-vdW are single points on those. These calculations missed our marks against measured monolayers, as their changes of work function are off by 69 to 87%, mostly too negative, and their energies are unchecked. A second, harder search of 55 random layers found a packing over 0.1 eV lower for 3 of them, by up to 0.3 eV (16%). It moved their changes of work function, which depend strongly on the packing, by about 0.14 eV (12%) on average, and by up to 1.6 eV."], "members": [{"member": "R = butyl", "note": "This layer is overcrowded: in rev-vdW-DF2 that of 2.33 per nm², at -0.91 eV a molecule, is lower even per area.", "rev-vdW-DF2": -0.53, "r²SCAN+rVV10": -0.66, "optB88-vdW": -0.79, "BEEF-vdW": -0.28}, {"member": "R = phenyl", "note": "This layer is overcrowded: in rev-vdW-DF2 that of 2.33 per nm², at -0.88 eV a molecule, is lower even per area.", "rev-vdW-DF2": -0.35, "r²SCAN+rVV10": -0.42, "optB88-vdW": -0.61, "BEEF-vdW": -0.05}, {"member": "R = octyl", "note": "This layer is overcrowded: in rev-vdW-DF2 that of 2.33 per nm², at -1.14 eV a molecule, is lower even per area.", "rev-vdW-DF2": -0.66, "r²SCAN+rVV10": -0.79, "optB88-vdW": -1.0, "BEEF-vdW": -0.38}, {"member": "R = 1H,1H,2H,2H-perfluorodecyl", "note": "This layer is overcrowded: in rev-vdW-DF2 that of 2.33 per nm², at -1.28 eV a molecule, is lower even per area.", "rev-vdW-DF2": -0.82, "r²SCAN+rVV10": -1.08, "optB88-vdW": -1.41, "BEEF-vdW": -0.74}, {"member": "R = dodecyl", "note": "This layer is overcrowded: in rev-vdW-DF2 that of 2.33 per nm², at -1.49 eV a molecule, is lower even per area.", "rev-vdW-DF2": -1.1, "r²SCAN+rVV10": -1.21, "optB88-vdW": -1.63, "BEEF-vdW": -0.77}, {"member": "R = octadecyl", "rev-vdW-DF2": -1.62, "r²SCAN+rVV10": -1.73, "optB88-vdW": -2.37, "BEEF-vdW": -1.22}], "agreement": {"margin": 0.1, "all methods": {"on_each_member's_sign": {"agree": 5, "disagree": 0, "too_close_to_tell": 1}, "on_each_pair's_order": {"agree": 13, "disagree": 0, "too_close_to_tell": 2}}, "r²SCAN+rVV10 against rev-vdW-DF2": {"on_each_member's_sign": {"agree": 6, "disagree": 0}, "on_each_pair's_order": {"agree": 15, "disagree": 0}, "mean_difference": -0.135, "mean_absolute_difference_as_percent_of_the_mean_size": 15.9, "mean_absolute_difference_in_changes_between_members_as_percent_of_their_mean_size": 12.5}, "optB88-vdW against rev-vdW-DF2": {"on_each_member's_sign": {"agree": 6, "disagree": 0}, "on_each_pair's_order": {"agree": 15, "disagree": 0}, "mean_difference": -0.455, "mean_absolute_difference_as_percent_of_the_mean_size": 53.7, "mean_absolute_difference_in_changes_between_members_as_percent_of_their_mean_size": 44.2}, "BEEF-vdW against rev-vdW-DF2": {"on_each_member's_sign": {"agree": 5, "disagree": 0, "too_close_to_tell": 1}, "on_each_pair's_order": {"agree": 13, "disagree": 0, "too_close_to_tell": 2}, "mean_difference": 0.273, "mean_absolute_difference_as_percent_of_the_mean_size": 32.3, "mean_absolute_difference_in_changes_between_members_as_percent_of_their_mean_size": 22.6}}}, {"quantity": "the change of work function, in eV", "methods_and_checks": ["Plane-wave PAW DFT in VASP 6.6.1, at 0 K with no vibrations. rev-vdW-DF2 relaxed the structures, and r²SCAN+rVV10, optB88-vdW and BEEF-vdW are single points on those. These calculations missed our marks against measured monolayers, as their changes of work function are off by 69 to 87%, mostly too negative, and their energies are unchecked. A second, harder search of 55 random layers found a packing over 0.1 eV lower for 3 of them, by up to 0.3 eV (16%). It moved their changes of work function, which depend strongly on the packing, by about 0.14 eV (12%) on average, and by up to 1.6 eV."], "members": [{"member": "R = butyl", "note": "This layer is overcrowded: in rev-vdW-DF2 that of 2.33 per nm², at -0.91 eV a molecule, is lower even per area.", "rev-vdW-DF2": -0.42, "r²SCAN+rVV10": -0.38, "optB88-vdW": -0.41, "BEEF-vdW": -0.4}, {"member": "R = phenyl", "note": "This layer is overcrowded: in rev-vdW-DF2 that of 2.33 per nm², at -0.88 eV a molecule, is lower even per area.", "rev-vdW-DF2": -0.35, "r²SCAN+rVV10": -0.32, "optB88-vdW": -0.35, "BEEF-vdW": -0.33}, {"member": "R = octyl", "note": "This layer is overcrowded: in rev-vdW-DF2 that of 2.33 per nm², at -1.14 eV a molecule, is lower even per area.", "rev-vdW-DF2": -0.39, "r²SCAN+rVV10": -0.36, "optB88-vdW": -0.39, "BEEF-vdW": -0.38}, {"member": "R = 1H,1H,2H,2H-perfluorodecyl", "note": "This layer is overcrowded: in rev-vdW-DF2 that of 2.33 per nm², at -1.28 eV a molecule, is lower even per area.", "rev-vdW-DF2": 0.92, "r²SCAN+rVV10": 0.98, "optB88-vdW": 0.93, "BEEF-vdW": 0.94}, {"member": "R = dodecyl", "note": "This layer is overcrowded: in rev-vdW-DF2 that of 2.33 per nm², at -1.49 eV a molecule, is lower even per area.", "rev-vdW-DF2": -0.37, "r²SCAN+rVV10": -0.33, "optB88-vdW": -0.37, "BEEF-vdW": -0.36}, {"member": "R = octadecyl", "rev-vdW-DF2": -0.46, "r²SCAN+rVV10": -0.42, "optB88-vdW": -0.46, "BEEF-vdW": -0.45}], "agreement": {"margin": 0.3, "all methods": {"on_each_member's_sign": {"agree": 6, "disagree": 0}, "on_each_pair's_order": {"agree": 5, "disagree": 0, "too_close_to_tell": 10}}, "r²SCAN+rVV10 against rev-vdW-DF2": {"on_each_member's_sign": {"agree": 6, "disagree": 0}, "on_each_pair's_order": {"agree": 5, "disagree": 0, "too_close_to_tell": 10}, "mean_difference": 0.04, "mean_absolute_difference_as_percent_of_the_mean_size": 8.2, "mean_absolute_difference_in_changes_between_members_as_percent_of_their_mean_size": 2.5}, "optB88-vdW against rev-vdW-DF2": {"on_each_member's_sign": {"agree": 6, "disagree": 0}, "on_each_pair's_order": {"agree": 5, "disagree": 0, "too_close_to_tell": 10}, "mean_difference": 0.00333, "mean_absolute_difference_as_percent_of_the_mean_size": 0.7, "mean_absolute_difference_in_changes_between_members_as_percent_of_their_mean_size": 1.1}, "BEEF-vdW against rev-vdW-DF2": {"on_each_member's_sign": {"agree": 6, "disagree": 0}, "on_each_pair's_order": {"agree": 5, "disagree": 0, "too_close_to_tell": 10}, "mean_difference": 0.015, "mean_absolute_difference_as_percent_of_the_mean_size": 3.1, "mean_absolute_difference_in_changes_between_members_as_percent_of_their_mean_size": 1.3}}}]}